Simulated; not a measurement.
{"formula": "CaYAu3", "space_group": "Cmcm", "property": "orbital make-up of the electronic states", "method": {"name": "r²SCAN, with Löwdin's projections of the states", "program": "our DFT code", "known_error": "In our tests on 61 crystals, our DFT code and VASP agreed within 0.05 eV on a centre and 1 point on a share nine times in ten, but another choice of orbitals often changes a share by 10 to 60% of itself, and typically moves a centre by 0.1 eV, or by 0.3 for an early metal's d and 0.7 for a metal's p."}, "notes": ["Our DFT code projects the states on free atoms' orbitals, made orthogonal by Löwdin's method, and our own script averages over energy, so counts and shares are approximate.", "A shell's centre is the mean energy of the middle 80% of its filled states, over all its element's atoms, and its marks are the means around their 10% and 90% points. Its count includes its share of the bonds, so a formally empty shell has one too.", "Energies are from the Fermi level, and states are counted down to −12 eV, or −17 for Y 4d. A shell may have gaps between its marks, so its centre is a mean and needn't be a level. Weight in a distant band can pull a mark far out, and the centre too.", "Densities of states are of both spins, and are converged to about 5%, except beside narrow peaks and in dips. Those at the Fermi level are averaged over about 0.1 eV, so beside a steep edge they take in its tail.", "The empty d shell of Ca is projected on for the shares, and not for the counts.", "The d shells of Ca and Y are wide enough to take in part of the neighbours' states, so their weight in the filled states and at the Fermi level can be too high.", "These states are calculated without spin–orbit coupling, which would split Au 5d."], "caution": "Some of these results are doubtful; see the notes after them.", "structure": {"cell": {"a": 3.651, "b": 28.898, "c": 4.39}, "sites": [["Ca", "4c", 0, 0.2078, 0.25], ["Y", "4c", 0, 0.9285, 0.25], ["Au", "4c", 0, 0.3194, 0.25], ["Au", "4c", 0, 0.5268, 0.25], ["Au", "4c", 0, 0.6202, 0.25]], "relaxed_in": "r²SCAN", "starting_structure": "a guess, made by putting other elements into a known structure and scaling its cell"}, "values": {"filled_shells": {"Y 4d": {"electrons_per_atom": 2.0, "centre_eV": -2.83, "lower_mark_eV": -6.1, "upper_mark_eV": -0.2}, "Au 5d": {"electrons_per_atom": 9.7, "centre_eV": -4.77, "lower_mark_eV": -6.1, "upper_mark_eV": -3.5}}, "states_at_the_fermi_level_per_eV_per_atom": 0.63, "mean_states_per_eV_per_atom_in_ranges_from_the_fermi_level": {"−1.5 to 0 eV": 0.36, "−0.3 to 0 eV": 0.52, "0 to 0.3 eV": 0.64, "0 to 1.5 eV": 0.64}, "shares_at_the_fermi_level_percent": {"Y 4d": 37, "Ca 3d": 17, "Au 5d": 5, "the rest": 40}, "states_at_the_fermi_level_per_eV_per_atom_of_its_element": {"Ca 3d": 0.54, "Y 4d": 1.16, "Au 5d": 0.056}}, "ground_state": {"method": "r²SCAN", "program": "our DFT code", "energy_above_hull_meV_per_atom": 107, "magnetic_order": "none"}, "notes_on_the_results": {"notes": ["Within 1.5 eV of the Fermi level the density of states, per eV and atom and averaged over about 0.1 eV, is highest (0.88) at +1.15 eV. Within 1.5 eV of the Fermi level it is lowest (0.20) at −1.20 eV.", "The rest of the states lies in shells that aren't named, such as most elements' outer s, or in no orbital, as between the atoms. At the Fermi level it is so large that the named shells are a poor description. Most metals' empty p shells aren't projected on, so their neighbours' counts and shares take in part of that weight."]}, "run_times": {"this_property": ["Our DFT code, r²SCAN single point with density of states, 2 runs (10 atoms, 800 k-points, 4,860-point k-mesh for the density of states): 79 to 83 s each on 16 vCPUs (AMD EPYC).", "Of these, the runs added for the analysis of the shells (methods run: r²SCAN) used 21 vCPU-minutes.", "Of these, the runs added for the analysis of the Fermi level (methods run: r²SCAN) used 22 vCPU-minutes.", "A calculation may also rest on runs that weren't added for it."]}}